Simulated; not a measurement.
{"title": "Diffusion of V through TiN, as an interstitial", "series": ["Guests in TiN, between the sites", "V in conducting nitrides, between the sites"], "method": "Plane-wave PAW DFT in our DFT code, in a neutral periodic cell of the ideal crystal, of fixed size, at 0 K, with no zero-point energy or spin–orbit coupling. The learned potential PET-OMat-S 1.0 proposed starting structures, and gives none of the values. r²SCAN relaxed them with quicker settings: a 2×2×2 k-mesh, a smearing of 0.2 eV, coarser grids, larger cores for a host's late metals, and plane waves that fade out around 390 eV. r²SCAN's energies are single points at those structures, on a 6×6×6 mesh (interpolated from a coarser one) with that cutoff at 510 eV and a search for lower electronic and magnetic states, and are extrapolated from a smearing of 0.1 eV to none. PBEsol, RPBE and optB86b-vdW gave single points on the coarse mesh, with spin only where r²SCAN has moments and with those structures stretched to each one's own lattice, and take r²SCAN's correction for the mesh.", "search": "The potential found 6 forms and tried 26 paths between them. r²SCAN then made 9 relaxations, screened the saddles that could matter by single points, and made 2 climbing-image elastic bands, from bent starts. No saddle's vibrations were calculated. The search lets the guest push out a host atom that stays near, but adds no other defect to the ideal crystal. This is diffusion through the perfect lattice, while in a real film grain boundaries are often much faster.", "definitions": "The migration barrier is the highest saddle of the lowest path found on which the guest can travel without end, over the defect's lowest form. The highest saddle over the guest's own element is the solution energy plus the barrier. The guest comes from body-centred cubic V. A relaxation volume is by how much the defect would swell a free crystal, and directions are on the conventional cell's three axes.", "known_errors": "Interstitials' barriers in compounds haven't been checked against measurements. In tests, a final mesh 1.6 times as dense moved 9 barriers by 0.01 eV on average (0.4% of their size, and 0.03 eV at most), and 21 vacancies' formation energies by 0.03 eV on average (1.4% of their size, and 0.13 eV at most). Cells of twice the size moved 14 barriers by 0.09 eV on average (3.0% of their size, and 0.39 eV at most), and 12 vacancies' formation energies by 0.07 eV on average (2.3% of their size, and 0.29 eV at most). VASP in our DFT code's place moved 7 barriers by 0.01 eV on average (0.3% of their size, and 0.02 eV at most), and 4 vacancies' formation energies by 0.01 eV on average (0.3% of their size, and 0.02 eV at most). The search can miss a lower path or form. Of 53 routes that a test searched again, twice as hard and with other potentials, 4 ended with a saddle or a resting form over 0.1 eV lower, and 2 with one that much higher, by up to 23% of the barrier. ", "host": {"name": "TiN", "structure": "rock salt", "space_group": "Fm-3m (225)", "r²SCAN lattice constants, Å": [4.232, 4.232, 4.232], "r²SCAN bulk modulus, GPa": 296, "supercell": "128 sites, at least 11.97 Å from their images", "formation energy, eV per atom": {"r²SCAN": -1.95, "PBEsol": -1.93, "RPBE": -1.52, "optB86b-vdW": -1.94}, "r²SCAN mean Bader charges, e": {"Ti": 1.83, "N": -1.83}, "r²SCAN chemical potentials, in eV from the pure elements'": {"Ti-rich (where N vacancies cost nothing)": {"Ti": -0.89, "N": -3.01}, "N-rich (where Ti vacancies cost nothing)": {"Ti": -3.11, "N": -0.8}}}, "values": {"migration barrier, eV": {"r²SCAN": 0.32, "PBEsol": 0.32, "RPBE": 0.32, "optB86b-vdW": 0.31}, "solution energy, eV": {"r²SCAN": 8.1, "PBEsol": 7.94, "RPBE": 7.6, "optB86b-vdW": 7.79}, "highest saddle over the guest's own element, eV": {"r²SCAN": 8.42, "PBEsol": 8.26, "RPBE": 7.92, "optB86b-vdW": 8.09}, "directions": "That barrier is for travel in all three dimensions.", "agreement": "r²SCAN, PBEsol, RPBE and optB86b-vdW put the migration barrier from 0.31 to 0.32 eV, a spread of 3% of r²SCAN's value."}, "rates": {"about": "Each is log₁₀ of a rate in s⁻¹, as ν exp(−E/kT) with that functional's energy. ν is 3.2 THz, the frequency in a sine-shaped well of the limiting hop's r²SCAN height, length and mass. That leaves out the entropy and the number of equivalent hops, which can add two or more decades, and an error of 0.1 eV is 0.75 decades at 400 °C.", "one interstitial's passages over the highest saddle": {"100 °C": {"r²SCAN": 8.2, "PBEsol": 8.2, "RPBE": 8.2, "optB86b-vdW": 8.3}, "400 °C": {"r²SCAN": 10.1, "PBEsol": 10.1, "RPBE": 10.1, "optB86b-vdW": 10.2}, "800 °C": {"r²SCAN": 11.0, "PBEsol": 11.0, "RPBE": 11.0, "optB86b-vdW": 11.1}}}, "the lowest form, in r²SCAN": {"form": "The guest lies off the sites, 1.05 Å from the nearest. Empty or shared site: Ti (1.0 Å from the guest). An atom of Ti (1.9 Å from the guest) lies off the sites, 1.92 Å from an atom of N.", "guest's nearest atoms' distances, Å": {"N": [1.88, 1.88, 1.88], "Ti": [1.94, 2.41, 2.41, 2.41]}, "guest's Bader charge, e": 0.94, "guest's Bader volume, Å³": 8.4, "guest's moment, μB": 0.0, "relaxation volume, Å³": 19.4, "atoms around the guest (x y z from it, Å)": "N 0.58 0.58 -1.69; N -1.69 0.58 0.58; N 0.58 -1.69 0.58; Ti 1.12 1.12 1.12; Ti -1.65 0.63 -1.65; Ti 0.63 -1.65 -1.65; Ti -1.65 -1.65 0.63; N -1.55 -1.55 -1.54; N 2.92 0.64 0.64; N 0.64 2.92 0.64; N 0.64 0.64 2.92; Ti 0.60 2.72 -1.51; Ti 2.72 0.60 -1.51; Ti 2.72 -1.51 0.60; Ti -1.51 2.72 0.60; Ti -1.51 0.60 2.72; Ti 0.60 -1.51 2.72; N 2.72 -1.52 -1.52; N -1.52 2.72 -1.52; N -1.52 -1.52 2.72"}, "the highest saddle, in r²SCAN": {"on a hop in which": "the guest moves 1.21 Å and an atom of Ti moves 1.03 Å", "guest's nearest atoms' distances, Å": {"N": [1.84, 1.84, 2.05], "Ti": [1.91, 2.28]}, "guest's Bader charge, e": 0.98, "guest's Bader volume, Å³": 8.2, "guest's moment, μB": 0.0, "relaxation volume, Å³": 18.8, "atoms around the guest (x y z from it, Å)": "N -0.74 1.68 0.20; N 1.68 -0.74 0.20; Ti -1.33 -1.33 0.31; N -0.71 -0.71 -1.79; Ti 1.60 1.60 0.23; N -0.74 -0.75 2.24; Ti -0.74 1.49 -1.95; Ti 1.49 -0.74 -1.95; N 1.44 1.44 -1.91; Ti -0.71 1.43 2.31; Ti 1.43 -0.71 2.31; N 1.44 1.44 2.32; N -3.10 -0.68 0.21; N -0.68 -3.10 0.21; Ti -2.84 1.42 0.20; Ti 1.42 -2.84 0.20"}, "path": {"about": "Energies here are r²SCAN's with the quicker settings, over form A, which is the lowest with the final ones. These hops can be repeated without end, and each round advances the guest by 2.12 Å along [1 0 0] on average.", "forms": {"A": {"energy, eV": 0.0, "form": "The guest lies off the sites, 1.05 Å from the nearest. Empty or shared site: Ti (1.0 Å from the guest). An atom of Ti (1.9 Å from the guest) lies off the sites, 1.92 Å from an atom of N."}, "B": {"energy, eV": 0.18, "form": "The guest lies off the sites, 1.64 Å from the nearest."}}, "hops": [{"from": "A", "to": "B", "in which": "the guest moves 0.75 Å", "top, eV": 0.18}, {"from": "B", "to": "A", "in which": "the guest moves 0.75 Å", "top, eV": 0.18}, {"from": "A", "to": "A", "in which": "the guest moves 1.21 Å and an atom of Ti moves 1.03 Å", "top, eV": 0.27}]}, "run_times": ["r²SCAN relaxation of the perfect supercell, in our DFT code (128 atoms): 56 s on 16 vCPUs (AMD EPYC).", "r²SCAN single points at the full cutoff, on the fine mesh with a search for lower electronic states, and on the coarse mesh, in our DFT code (128 atoms): 344 s on 32 vCPUs (AMD EPYC).", "single points in PBEsol, RPBE, optB86b-vdW, in our DFT code (128 atoms): 128 s on 8 vCPUs (AMD EPYC).", "relaxations of a reference crystal or molecule in each functional, in our DFT code, 8 runs (1 to 2 atoms): 6 to 15 s each on 8 vCPUs (AMD EPYC).", "a search for forms and paths with the learned potential PET-OMat-S 1.0, which only proposes structures (129 atoms): 698 s on 8 vCPUs (AMD EPYC).", "a stretch of the search for the lowest path, which is many r²SCAN relaxations and elastic bands, in our DFT code (129 atoms): 142 s on one H100.", "r²SCAN single points at the full cutoff, on the fine mesh with a search for lower electronic states, and on the coarse mesh, in our DFT code, 3 runs (129 atoms): 35 to 51 s each on one H100.", "single points in PBEsol, RPBE, optB86b-vdW, in our DFT code (129 atoms): 38 s on one H100."]}